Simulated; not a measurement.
{"series": "The 180° wall on (10-10), the X wall, in bulk LiTaO₃ that is strained across its polar axis", "what_changes": "the biaxial strain", "about": "These values are gathered from the members' own records, and the series may have further members that aren't given here. A pair of members is compared in the methods that have both. The methods disagree on it if two put it in opposite orders, each by more than any stated margin, and it's otherwise too close to tell if one is within that margin. Signs are counted likewise. A percentage is null where the mean size is within the margin. Agreement between methods doesn't show that they're right.", "quantities": [{"quantity": "the wall's energy, in mJ/m²", "methods_and_checks": ["Plane-wave PAW DFT at 0 K in the DFT code. r²SCAN+rVV10, r²SCAN and PBEsol each have their own structures, and the LDA and HSE06 are single points on the first's, scaled to their own lattices. No directly measured wall energy was found to check these against."], "members": [{"member": "−3%", "note": "In r²SCAN+rVV10: The cell's two walls aren't alike, so the energy rests on their mean, while the step is one's.", "r²SCAN+rVV10": 119.8, "r²SCAN": 115.7, "PBEsol": 100.7, "LDA": 99.5, "HSE06": 105.5}, {"member": "−2%", "note": "In r²SCAN+rVV10: The cell's two walls aren't alike, so the energy rests on their mean, while the step is one's.", "r²SCAN+rVV10": 110.7, "r²SCAN": 107.1, "PBEsol": 92.1, "LDA": 90.5, "HSE06": 97.5}, {"member": "−1%", "note": "In r²SCAN+rVV10: The cell's two walls aren't alike, so the energy rests on their mean, while the step is one's.", "r²SCAN+rVV10": 101.8, "r²SCAN": 99.0, "PBEsol": 84.1, "LDA": 81.9, "HSE06": 90.1}, {"member": "0%", "note": "In r²SCAN+rVV10: The cell's two walls aren't alike, so the energy rests on their mean, while the step is one's.", "r²SCAN+rVV10": 93.7, "r²SCAN": 91.8, "PBEsol": 77.0, "LDA": 74.0, "HSE06": 83.9}, {"member": "+1%", "note": "In r²SCAN+rVV10: The cell's two walls aren't alike, so the energy rests on their mean, while the step is one's.", "r²SCAN+rVV10": 86.4, "r²SCAN": 85.7, "PBEsol": 71.0, "LDA": 67.0, "HSE06": 78.8}, {"member": "+2%", "note": "In r²SCAN+rVV10: The cell's two walls aren't alike, so the energy rests on their mean, while the step is one's.", "r²SCAN+rVV10": 80.3, "r²SCAN": 80.9, "PBEsol": 66.3, "LDA": 61.2, "HSE06": 75.4}, {"member": "+3%", "note": "In r²SCAN+rVV10: The cell's two walls aren't alike, so the energy rests on their mean, while the step is one's.", "r²SCAN+rVV10": 75.5, "r²SCAN": 77.7, "PBEsol": 63.2, "LDA": 56.7, "HSE06": 73.9}], "agreement": {"margin": 2.0, "all methods": {"on_each_member's_sign": {"agree": 7, "disagree": 0}, "on_each_pair's_order": {"agree": 20, "disagree": 0, "too_close_to_tell": 1}}, "r²SCAN against r²SCAN+rVV10": {"on_each_member's_sign": {"agree": 7, "disagree": 0}, "on_each_pair's_order": {"agree": 21, "disagree": 0}, "mean_difference": -1.47, "mean_absolute_difference_as_percent_of_the_mean_size": 2.4, "mean_absolute_difference_in_changes_between_members_as_percent_of_their_mean_size": 14.1}, "PBEsol against r²SCAN+rVV10": {"on_each_member's_sign": {"agree": 7, "disagree": 0}, "on_each_pair's_order": {"agree": 21, "disagree": 0}, "mean_difference": -16.3, "mean_absolute_difference_as_percent_of_the_mean_size": 17.0, "mean_absolute_difference_in_changes_between_members_as_percent_of_their_mean_size": 15.3}, "LDA against r²SCAN+rVV10": {"on_each_member's_sign": {"agree": 7, "disagree": 0}, "on_each_pair's_order": {"agree": 21, "disagree": 0}, "mean_difference": -19.6, "mean_absolute_difference_as_percent_of_the_mean_size": 20.6, "mean_absolute_difference_in_changes_between_members_as_percent_of_their_mean_size": 3.4}, "HSE06 against r²SCAN+rVV10": {"on_each_member's_sign": {"agree": 7, "disagree": 0}, "on_each_pair's_order": {"agree": 20, "disagree": 0, "too_close_to_tell": 1}, "mean_difference": -9.01, "mean_absolute_difference_as_percent_of_the_mean_size": 9.4, "mean_absolute_difference_in_changes_between_members_as_percent_of_their_mean_size": 28.1}}}, {"quantity": "the barrier to one step of the whole wall, in mJ/m²", "methods_and_checks": ["Plane-wave PAW DFT at 0 K in the DFT code. r²SCAN+rVV10, r²SCAN and PBEsol each have their own structures, and the LDA and HSE06 are single points on the first's, scaled to their own lattices. These barriers are for a periodic cell, and none has been checked against a measurement. In AlN eight defects' effects on one changed by 100% of their mean size, on average, in a cell of twice the area."], "members": [{"member": "−3%", "note": "In r²SCAN+rVV10: The cell's two walls aren't alike, so the energy rests on their mean, while the step is one's.", "r²SCAN+rVV10": 32.0, "r²SCAN": 27.8, "PBEsol": 26.0, "LDA": 31.9, "HSE06": 22.6}, {"member": "−2%", "note": "In r²SCAN+rVV10: The cell's two walls aren't alike, so the energy rests on their mean, while the step is one's.", "r²SCAN+rVV10": 24.8, "r²SCAN": 21.6, "PBEsol": 20.0, "LDA": 24.7, "HSE06": 17.3}, {"member": "−1%", "note": "In r²SCAN+rVV10: The cell's two walls aren't alike, so the energy rests on their mean, while the step is one's.", "r²SCAN+rVV10": 19.0, "r²SCAN": 16.6, "PBEsol": 15.3, "LDA": 18.9, "HSE06": 13.3}, {"member": "0%", "note": "In r²SCAN+rVV10: The cell's two walls aren't alike, so the energy rests on their mean, while the step is one's.", "r²SCAN+rVV10": 14.6, "r²SCAN": 13.0, "PBEsol": 11.9, "LDA": 14.5, "HSE06": 10.9}, {"member": "+1%", "note": "In r²SCAN+rVV10: The cell's two walls aren't alike, so the energy rests on their mean, while the step is one's.", "r²SCAN+rVV10": 11.4, "r²SCAN": 10.5, "PBEsol": 9.6, "LDA": 11.4, "HSE06": 8.8}, {"member": "+2%", "note": "In r²SCAN+rVV10: The cell's two walls aren't alike, so the energy rests on their mean, while the step is one's.", "r²SCAN+rVV10": 9.5, "r²SCAN": 8.9, "PBEsol": 8.1, "LDA": 9.7, "HSE06": 7.7}, {"member": "+3%", "note": "In r²SCAN+rVV10: The cell's two walls aren't alike, so the energy rests on their mean, while the step is one's.", "r²SCAN+rVV10": 7.4, "r²SCAN": 7.5, "PBEsol": 6.9, "LDA": 7.8, "HSE06": 7.0}], "agreement": {"margin": 2.0, "all methods": {"on_each_member's_sign": {"agree": 7, "disagree": 0}, "on_each_pair's_order": {"agree": 18, "disagree": 0, "too_close_to_tell": 3}}, "r²SCAN against r²SCAN+rVV10": {"on_each_member's_sign": {"agree": 7, "disagree": 0}, "on_each_pair's_order": {"agree": 19, "disagree": 0, "too_close_to_tell": 2}, "mean_difference": -1.83, "mean_absolute_difference_as_percent_of_the_mean_size": 11.0, "mean_absolute_difference_in_changes_between_members_as_percent_of_their_mean_size": 17.5}, "PBEsol against r²SCAN+rVV10": {"on_each_member's_sign": {"agree": 7, "disagree": 0}, "on_each_pair's_order": {"agree": 19, "disagree": 0, "too_close_to_tell": 2}, "mean_difference": -2.99, "mean_absolute_difference_as_percent_of_the_mean_size": 17.6, "mean_absolute_difference_in_changes_between_members_as_percent_of_their_mean_size": 22.5}, "LDA against r²SCAN+rVV10": {"on_each_member's_sign": {"agree": 7, "disagree": 0}, "on_each_pair's_order": {"agree": 19, "disagree": 0, "too_close_to_tell": 2}, "mean_difference": 0.0286, "mean_absolute_difference_as_percent_of_the_mean_size": 0.8, "mean_absolute_difference_in_changes_between_members_as_percent_of_their_mean_size": 2.0}, "HSE06 against r²SCAN+rVV10": {"on_each_member's_sign": {"agree": 7, "disagree": 0}, "on_each_pair's_order": {"agree": 18, "disagree": 0, "too_close_to_tell": 3}, "mean_difference": -4.44, "mean_absolute_difference_as_percent_of_the_mean_size": 26.2, "mean_absolute_difference_in_changes_between_members_as_percent_of_their_mean_size": 37.1}}}]}